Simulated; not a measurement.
{"property": "how strain changes a point defect's energies", "host": "silicon", "formula": "Si", "defect": "B on a site of Si paired with an interstitial H", "symbol": "B_Si–H_i", "method": "Plane-wave PAW DFT, in a supercell of 256 sites with one k-point away from Γ, Gaussian smearing of 0.01 eV and no symmetry, at 0 K and without vibrations, dispersion or spin–orbit coupling. Each charge starts from its own lowest site, structure and spin, which a search of many sites, rebonded shapes and random moves had found in r²SCAN and HSE06, without strain and with an older build. HSE06 relaxed the atoms to 0.005 eV/Å without strain, and to 0.01 at each strain of the series. DD-r²SCAN and r²SCAN each moved the atoms again, without strain. Each method has its own lattice and elastic constants, and its cutoff's middle is 510 eV in HSE06, 570 eV in DD-r²SCAN and 570 eV in r²SCAN. DD-r²SCAN is a dielectric-dependent global hybrid on r²SCAN, whose 8.5% of exact exchange is the inverse of r²SCAN's optical permittivity. G₀W₀ gives only the slope of the host's gap, on r²SCAN's orbitals and lattice and among 6×6×6 k-points, and warned that its gap or screening isn't converged. Each relaxed cell was searched for lower electronic states. A strained one starts from the unstrained structure and magnetic order, so another form may come lower under strain. Dipoles come from the stress less the perfect supercell's, averaged over the defect's own symmetry.", "known_error": "Against measurements, and as a share of their mean size, HSE06 missed the volumes of 12 dopants in Si, Ge, GaAs and diamond by 20% on average, the pressure shifts of 16 levels in Si, Ge, GaAs and InP by 19%, and the traceless dipoles of 6 defects in Si and diamond by 26%, with every clear sign right. Most of those levels' shifts are largely the band's own. No other host was checked, and so no oxide or nitride.", "definitions": "Strain and stress are positive in tension. The conventional cell's a lies along x and its b in the plane of x and y, and tensors are listed as xx, yy, zz, yz, xz and xy. The elastic dipole is minus the formation energy's slope in the strain, with the atoms' chemical potentials fixed. The relaxation volume is that energy's slope in the pressure, where 1 Å³ is 6.24 meV/GPa. It's the crystal's change of volume at a fixed number of sites. An atom's listed neighbours are only its nearest, and may leave out bonds that are over about a tenth longer. Under biaxial strain the crystal is a film on the named plane with a free face, and under uniaxial stress a bar along the named direction with free sides, both by linear elasticity. Slopes are for the printed orientation under each equivalent plane or direction. The series takes at each sign the one that lowers the energy most, as if the defect could turn.", "notes": [], "host_crystal": {"space_group": "Fd-3m", "a_b_c_Å": {"HSE06": [5.439, 5.439, 5.439], "DD-r²SCAN": [5.438, 5.438, 5.438], "r²SCAN": [5.444, 5.444, 5.444]}, "volume_per_atom_Å3": {"HSE06": 20.11, "DD-r²SCAN": 20.1, "r²SCAN": 20.17}, "bulk_modulus_GPa": {"HSE06": 98, "DD-r²SCAN": 99, "r²SCAN": 97}, "elastic_constants_in_HSE06_GPa": {"C11": 169, "C12": 63, "C44": 81}, "band_gap_eV": {"HSE06": 1.14, "DD-r²SCAN": 1.13, "r²SCAN": 0.77}, "gap_under_pressure_meV_per_GPa": {"HSE06": -17.8, "DD-r²SCAN": -17.0, "r²SCAN": -17.7, "G₀W₀": -15.4}}, "states": [{"charge": 0, "net_spin_μB": 0, "structure_in_HSE06": {"point_group_within_0.04_Å": "3m", "in_words": "One H lies between the sites, with 1 B at 1.33 Å and 1 Si at 1.61 Å. One B has 1 H at 1.33 Å and 3 Si at 2.07 Å, and lies 0.32 Å from a site of Si, which in the perfect crystal has 4 neighbours at a mean 2.35 Å.", "nearest_atoms_Å": ["H 0.39 0.39 0.38", "B -0.39 -0.39 -0.38", "Si 1.31 1.31 1.31", "Si 1.00 -1.47 -1.47", "Si -1.47 1.00 -1.47", "Si -1.47 -1.47 1.00"]}, "Bader_charges_and_volumes_in_HSE06": "H -0.67 e and 7.5 Å³; B -1.16 e and 16.7 Å³", "elastic_dipole_eV": {"HSE06": [-4.3, -4.3, -4.3, 2.0, 2.0, 2.0], "DD-r²SCAN": [-4.3, -4.3, -4.3, 2.0, 2.0, 2.0], "r²SCAN": [-4.2, -4.2, -4.2, 2.0, 2.0, 2.0]}, "relaxation_volume_Å3": {"HSE06": -7.0, "DD-r²SCAN": -6.9, "r²SCAN": -6.9}, "slopes_of_the_formation_energy": {"meV_per_%_of_biaxial_strain": {"(0 0 1), (0 1 0), (1 0 0)": {"HSE06": 54, "DD-r²SCAN": 54, "r²SCAN": 53}}, "meV_per_%_of_strain_under_uniaxial_stress": {"[1 1 0], [0 1 1], [1 0 1]": {"HSE06": 4, "DD-r²SCAN": 4, "r²SCAN": 4}, "[1 -1 0], [1 0 -1], [0 1 -1]": {"HSE06": 46, "DD-r²SCAN": 46, "r²SCAN": 46}}}}], "agreement_of_the_methods": "Each of the defect's volumes and slopes has 3 methods. Of the 3 that aren't close to zero, they agree on every sign, and their range is a median 1% of the largest size.", "series_in_HSE06": {"hydrostatic_pressure": {"volume_change_%": [-1.5, 0.0, 1.5], "pressure_GPa": [1.52, 0.0, -1.42], "band_gap_eV": [1.109, 1.136, 1.162], "charge_0": {"change_in_formation_energy_meV": [-66, 0, 62], "mean_distance_from_H_to_its_1_nearest_B_Å": [1.323, 1.333, 1.341], "mean_distance_from_B_to_its_1_nearest_H_Å": [1.323, 1.333, 1.341]}}, "biaxial_strain_on_(0 0 1)_unless_another_is_named": {"strain_%": [-2.0, -1.0, 0.0, 1.0, 2.0], "stress_GPa": [-3.92, -1.9, 0.0, 1.8, 3.49], "volume_change_per_unit_strain": 1.26, "band_gap_eV": [0.89, 1.015, 1.136, 0.965, 0.8], "charge_0": {"change_in_formation_energy_meV": [-114, -55, 0, 52, 102], "mean_distance_from_H_to_its_1_nearest_B_Å": [1.316, 1.325, 1.333, 1.34, 1.347], "mean_distance_from_B_to_its_1_nearest_H_Å": [1.316, 1.325, 1.333, 1.34, 1.347]}}, "uniaxial_stress_along_[1 1 0]_unless_another_is_named": {"strain_%": [-1.0, 0.0, 1.0], "stress_GPa": [-1.76, 0.0, 1.7], "volume_change_per_unit_strain": 0.59, "band_gap_eV": [1.027, 1.136, 1.048], "charge_0": {"direction": ["[1 -1 0]", null, "[1 1 0]"], "change_in_formation_energy_meV": [-46, 0, 3], "mean_distance_from_H_to_its_1_nearest_B_Å": [1.333, 1.333, 1.341], "mean_distance_from_B_to_its_1_nearest_H_Å": [1.333, 1.333, 1.341]}}}, "run_times": ["HSE06 relaxation and search for lower states of the perfect supercell, in the DFT code (256 atoms): 48 s on one H200.", "HSE06 relaxation and search for lower states, in the DFT code (257 atoms): 47 s on one H200.", "HSE06 relaxations and searches for lower states under strain of the perfect supercell, in the DFT code, 4 runs (256 atoms): 83 to 147 s each on one H200.", "HSE06 relaxations and searches for lower states under strain, in the DFT code (257 atoms): 377 s on one H100.", "DD-r²SCAN relaxation and search for lower states of the perfect supercell, in the DFT code (256 atoms): 62 s on one H200.", "DD-r²SCAN relaxation and search for lower states, in the DFT code (257 atoms): 67 s on one H200.", "r²SCAN relaxation and search for lower states of the perfect supercell, in the DFT code (256 atoms): 229 s on 16 vCPUs (AMD EPYC).", "r²SCAN relaxation and search for lower states, in the DFT code (257 atoms): 152 s on 16 vCPUs (AMD EPYC)."]}